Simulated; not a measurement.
{"film": "amorphous In₂O₃ (in cells of 150 atoms)", "defect": "an oxygen vacancy", "series": "Oxygen vacancies in amorphous In₂O₃ (in cells of 150 atoms), from site to site", "method": "Plane-wave PAW DFT in our DFT code, at the one k-point (¼, ¼, ¼) and at the film's own fixed lattice. r²SCAN found the structures, with the middle of a smooth cutoff at 330 eV in the searches and then at 540 eV. HSE06, DD-PBE0 and HISS are single points at those structures, at 510 eV. DD-PBE0 has 1/ε∞ = 0.238 of exact exchange, by the film's calculated ε∞, and HISS is a double range-separated hybrid. An even number of electrons was relaxed without spin, and then tested for a lower magnetic state in r²SCAN, but in the hybrids only at saddles with a narrow gap. \"HSE06, relaxed\" is no single point, but has each structure converged again in HSE06. At each charge DFT relaxed starting structures about the site, and for a full shell that stayed there a learned potential proposed more. The lowest form at the site was taken, which needn't be the lowest in the cell. Where hops were searched, it then settled, step by step, into any lower minimum that it reaches with its electrons kept, either over less than 0.2 eV or, if that minimum is no hop away, by a way no higher than its lowest hop. Values are for the settled form unless they say otherwise. A vacancy lies at that O site of the perfect film which is left over when all O are matched to those by the least movement, so it can move while trapped electrons stay on some of the same metals. An ionised one often settles at another site, and its main level then includes that move. Annealing, which wasn't done, would let an ionised one find lower sites and the glass close up further about it, and so raise its levels. Where no other start held two electrons, some moved metals or an O by 1 to 3 Å to make room for them, and how fast such a form arises is unknown. A hop moves an O or H by over 1.5 Å to another site, or changes what an H is bonded to. It keeps any trapped electrons at every minimum and saddle on its way, and in r²SCAN has a barrier back of at least 0.15 eV. Its barrier is r²SCAN's highest saddle over the start, with no zero-point energy or correction for images. Where it has several, those within 0.1 eV of that one were tested too, and some lower ones, as where its prefactor is large. Its rate adds the waiting time over any of them that lengthens the wait by a quarter or more in some method. An untested one may still be the slowest. A rate is along that one way, and counts no time in any minimum but the start. A hop's end may fall further. A single hop may be undone, so these aren't the activation energies of diffusion. Climbing-image nudged elastic bands (NEBs) ran towards the likeliest neighbouring minima. A saddle was sought at each hump, and any that converged was relaxed down both sides, until saddles, or NEBs with no hump, joined the two ends, or a few rounds had run. The lowest hops found are given, with each sort of end in turn. Rates are from harmonic transition-state theory with quantum modes and no thermal expansion, times Skodje and Truhlar's tunnelling factor for a parabolic barrier. A prefactor is one saddle's rate divided by exp(−barrier/kT), so it includes the zero-point energy, which the barrier leaves out. Every method's rate has r²SCAN's prefactor, in which any other mode within 15 cm⁻¹ of zero counts as 15. The modes are the whole cell's, at the lower cutoff. Structures and charges are r²SCAN's. A metal counts as bonded to O and to H within 2.65 and 2.45 Å for In. A bond to O is broken or made if it passes that by 0.15 Å on both sides. Coordinates are in Å from the O, the vacant site, the H or the middle of two H.", "film's_making": "The film is modelled by 6 cubic and periodic cells of 150 atoms, with no surface and no hydrogen of their own. They're fully oxidised (In at +3), so no cation dopes them, and they have no carriers. A learned potential cooled each from a melt, at 30 K/ps from 1,900 to 700 K, at no pressure. 6 more of this film's cells were dropped for beginning to crystallise. r²SCAN relaxed the cells to zero pressure, though a cube keeps a shear stress, mostly of 1 to 2 GPa, and aged them: it put a vacancy (neutral, and +2) or a proton at each O, or a hydride beside each metal atom, relaxed, undid that and relaxed again, and kept forms that were over 0.04 eV lower with no O–O or metal–metal bond. A wider search can still find lower ones. A sputtered or ALD film isn't made so, and its structure may differ.", "known_errors": "A random sample of defects was repeated, across some tens of amorphous oxides of In or Sn with various other cations. At the same structures, 55 r²SCAN barriers differed in VASP by 0.04 eV (root mean square; 5% of their mean). Against the RPA at the same structures, 227 barriers differed by 14% of their mean in r²SCAN, 8% in HSE06, 7% in DD-PBE0 and 18% in HISS (root mean squares). On average r²SCAN's were 7% lower, and HISS's 7% higher. The following tests are of the same methods in amorphous In–Ga–Zn oxides, and not in this film. At 34 sites r²SCAN's search was repeated with twice the effort and another seed. Of their 50 lowest barriers, 37 stayed within 0.05 eV. The rest moved by a median of 24%, and three several-fold, mostly as the defect began in another form. At the full cutoff and with opposite finite differences, 12 hops' r²SCAN prefactors moved by 0.08 of a decade (root mean square; 20%), but the harmonic approximation itself wasn't tested. Converged again in cells eight times as large, in r²SCAN at the lower cutoff, 61 barriers moved by 0.10 eV (root mean square; 12% of their mean), and most where the defect rearranges the film widely. Nine more had saddles whose filled level lay over r²SCAN's conduction edge or within 0.3 eV of it, and at least four of those ionised. Even with their electrons kept at the defect, the nine fell by 25% on average (17% in HSE06 at those structures), and two by over 75%. ", "lab_check": "Nothing that this method gives for defects in this film has been checked against measurements. Against six measured amorphous oxides with Sn or Mg, HSE06's gaps were on average 31% too narrow, and HISS's and DD-PBE0's 12 and 15% off (root mean squares). What follows is of the same method in oxides of In, Ga and Zn alone. We found no measured barrier or rate that is known to be this defect's, so these values are unchecked. Models of films' anneals and transistors' drift that were built on like calculations have missed their tests against measurements.", "cell": {"atoms": "In60 O90", "side_Å": 12.58, "film's_density_g/cm³": 7.01}, "site": "cell 4, site 82 (In4), an O that was chosen at random, apart from its cell's others, but its defect then led to a lower form of the cell, in which it needn't be a typical one", "charges": [{"charge": "+2", "start": {"vacant_O_site_in_the_perfect_film,_which_isn't_the_chosen_one": {"its_metals_(and_how_many_O_each_has)": "In at 2.04 Å (6 O), In at 2.07 Å (6 O), In at 2.17 Å (6 O), In at 2.32 Å (6 O)", "Bader_charge_e": -1.31, "electron's_potential_energy_over_the_mean_at_O_eV": 0.25}}, "search": "11 relaxations at neighbouring places, 12 NEBs and 11 saddles", "hops": [{"hop": "the vacancy moves", "saddles_on_the_way": 2, "at_the_highest": "a rearrangement on the way", "film's_change": {"furthest_move": "O by 1.77 Å", "move_over_0.5_Å": "2 O", "bonds_broken": "4 In–O", "bonds_made": "2 In–O"}, "saddle": {"its_unstable_mode_moves_most": "O", "moving_O's_metals": "In at 2.14 Å (5 O), In at 2.18 Å (5 O)", "atoms_within_3.5_Å_of_the_moving_O_xyz": "O 0.00 0.00 0.00; In -1.35 -1.45 0.81; In 1.76 1.03 0.77; O 0.67 1.19 2.50; In -2.30 1.18 -1.31; O -2.73 -0.92 -0.71; In 1.92 -2.28 0.07; O 3.02 -0.46 0.01; O -0.02 -3.07 0.33; In -1.31 2.03 1.94; In 0.53 -0.74 -3.07; O -1.46 0.02 -2.91; O 1.42 2.96 0.03; O -0.52 -1.88 2.81; O 2.13 -1.72 -2.11", "imaginary_wavenumber_cm⁻¹": 117}, "end": {"metals_about_the_emptied_site": "In4"}, "end_over_the_start_eV": {"r²SCAN": 0.17, "HSE06": 0.1, "DD-PBE0": 0.11, "HISS": 0.06, "HSE06, relaxed": 0.09}, "barrier_eV": {"r²SCAN": 0.39, "HSE06": 0.36, "DD-PBE0": 0.37, "HISS": 0.38, "HSE06, relaxed": 0.36}, "barrier's_range_across_methods": {"eV": 0.03, "percent_of_their_mean": 8}, "zero-point_change_eV": 0.0, "rates": {"100 °C": {"prefactor_THz": 2.3, "log10_of_the_rate_per_second": {"r²SCAN": 7.2, "HSE06": 7.5, "DD-PBE0": 7.4, "HISS": 7.3, "HSE06, relaxed": 7.5}, "range_in_decades": 0.4}, "250 °C": {"prefactor_THz": 2.3, "log10_of_the_rate_per_second": {"r²SCAN": 8.7, "HSE06": 8.9, "DD-PBE0": 8.8, "HISS": 8.7, "HSE06, relaxed": 8.9}, "range_in_decades": 0.3}, "400 °C": {"prefactor_THz": 2.3, "log10_of_the_rate_per_second": {"r²SCAN": 9.5, "HSE06": 9.6, "DD-PBE0": 9.6, "HISS": 9.5, "HSE06, relaxed": 9.7}, "range_in_decades": 0.2}}}, {"hop": "the vacancy moves", "saddles_on_the_way": 2, "film's_change": {"furthest_move": "O by 2.28 Å", "move_over_0.5_Å": "6 O", "bonds_broken": "6 In–O", "bonds_made": "6 In–O"}, "saddle": {"its_unstable_mode_moves_most": "O", "moving_O's_metals": "In at 1.99 Å (5 O), In at 2.11 Å (6 O)", "atoms_within_3.5_Å_of_the_moving_O_xyz": "O 0.00 0.00 0.00; In 0.38 -1.57 1.15; In 1.24 -0.47 -1.64; O -0.36 2.26 1.20; In 1.45 2.33 0.18; O 1.97 -1.93 -0.34; O -2.78 0.30 -0.51; O 0.03 0.69 -2.82; In -2.34 1.67 0.94; O 2.66 1.19 -1.04; O -1.48 -2.79 1.00; In -2.15 0.26 -2.54", "imaginary_wavenumber_cm⁻¹": 85}, "end": {"metals_about_the_emptied_site": "In4"}, "end_over_the_start_eV": {"r²SCAN": 0.64, "HSE06": 0.54, "DD-PBE0": 0.55, "HISS": 0.5, "HSE06, relaxed": 0.56}, "barrier_eV": {"r²SCAN": 0.9, "HSE06": 0.8, "DD-PBE0": 0.81, "HISS": 0.74, "HSE06, relaxed": 0.8}, "barrier's_range_across_methods": {"eV": 0.16, "percent_of_their_mean": 20}, "zero-point_change_eV": 0.02, "rates": {"100 °C": {"prefactor_THz": 1.6, "log10_of_the_rate_per_second": {"r²SCAN": 0.0, "HSE06": 1.4, "DD-PBE0": 1.3, "HISS": 2.2, "HSE06, relaxed": 1.4}, "range_in_decades": 2.1}, "250 °C": {"prefactor_THz": 1.8, "log10_of_the_rate_per_second": {"r²SCAN": 3.6, "HSE06": 4.6, "DD-PBE0": 4.5, "HISS": 5.1, "HSE06, relaxed": 4.5}, "range_in_decades": 1.5}, "400 °C": {"prefactor_THz": 1.9, "log10_of_the_rate_per_second": {"r²SCAN": 5.5, "HSE06": 6.3, "DD-PBE0": 6.3, "HISS": 6.7, "HSE06, relaxed": 6.3}, "range_in_decades": 1.2}}}, {"hop": "the vacancy moves", "saddles_on_the_way": 1, "film's_change": {"furthest_move": "O by 2.26 Å", "move_over_0.5_Å": "1 O", "bonds_broken": "2 In–O", "bonds_made": "1 In–O"}, "saddle": {"its_unstable_mode_moves_most": "O", "moving_O's_metals": "In at 1.98 Å (5 O), In at 2.03 Å (5 O), In at 2.39 Å (6 O)", "atoms_within_3.5_Å_of_the_moving_O_xyz": "O 0.00 0.00 0.00; In 1.63 0.93 0.64; In -1.45 0.13 -1.42; In 0.61 -2.31 0.01; O -1.56 -1.94 -0.06; O 2.16 -1.10 1.02; In -2.24 -0.81 1.58; O -1.02 2.24 -1.79; O 1.33 2.75 -0.56; O -3.14 0.29 -0.32; O -0.54 -0.48 -3.10; O 1.50 -2.27 -1.95; O -0.48 -1.40 3.01; In 1.62 -0.47 -2.98; O 1.56 1.19 2.81; In -0.64 3.42 -0.03", "imaginary_wavenumber_cm⁻¹": 124}, "end": {"metals_about_the_emptied_site": "In4"}, "end_over_the_start_eV": {"r²SCAN": 0.14, "HSE06": 0.1, "DD-PBE0": 0.1, "HISS": 0.07}, "barrier_eV": {"r²SCAN": 0.91, "HSE06": 0.89, "DD-PBE0": 0.89, "HISS": 0.91, "HSE06, relaxed": 0.87}, "barrier's_range_across_methods": {"eV": 0.04, "percent_of_their_mean": 5}, "zero-point_change_eV": 0.0, "rates": {"100 °C": {"prefactor_THz": 6.4, "log10_of_the_rate_per_second": {"r²SCAN": 0.5, "HSE06": 0.8, "DD-PBE0": 0.8, "HISS": 0.4, "HSE06, relaxed": 1.0}, "range_in_decades": 0.6}, "250 °C": {"prefactor_THz": 6.8, "log10_of_the_rate_per_second": {"r²SCAN": 4.1, "HSE06": 4.3, "DD-PBE0": 4.3, "HISS": 4.0, "HSE06, relaxed": 4.4}, "range_in_decades": 0.4}, "400 °C": {"prefactor_THz": 7.0, "log10_of_the_rate_per_second": {"r²SCAN": 6.0, "HSE06": 6.2, "DD-PBE0": 6.2, "HISS": 6.0, "HSE06, relaxed": 6.3}, "range_in_decades": 0.3}}, "notes": ["At the end, relaxing in HSE06 led to another structure, with a move of 0.8 Å, so that has no value."]}]}, {"charge": "0", "start": {"vacant_O_site_in_the_perfect_film": {"its_metals_(and_how_many_O_each_has)": "In at 2.14 Å (6 O), In at 2.18 Å (6 O), In at 2.20 Å (6 O), In at 2.23 Å (6 O)", "Bader_charge_e": -1.28, "electron's_potential_energy_over_the_mean_at_O_eV": -0.02}, "trapped_electrons": {"of_the_highest_filled_level": "In with 4 O has 19% (and gains 0.65 e), In with 4 O has 12% (and gains 0.38 e)", "closest_of_those_metals": "In–In at 2.71 Å, against 3.16 in the perfect film"}}, "search": "12 relaxations at neighbouring places, 11 NEBs and 7 saddles", "ionising": "It can give electrons to the conduction band. In r²SCAN the lowest such way found has its top 0.74 eV over the start. That is only an upper bound, and has no rate, since the band lies well over its true edge at this k-point.", "hops": "None with a converged saddle and its electrons trapped all the way was found within about 3.5 eV, which doesn't show that there is none.", "notes": ["The search went on past any minimum in which its electrons stayed on the same two metals, or in the same lone pair of a Sn, Sb or Ge, and counted that as its own site.", "The search ended while the defect was still finding lower forms, so few of this one's hops were tried."]}], "note_on_the_runs": "A run of rough relaxations has up to four, with the time of all and the steps of the longest.", "run_times": ["rough r²SCAN relaxations of a search, in our DFT code, 6 runs (149 atoms): 276 to 763 s each on 4 vCPUs (AMD EPYC, Intel Xeon).", "rough r²SCAN bands, with their saddles and descents, in our DFT code, 23 runs (149 atoms): 123 to 5,148 s each on 4 vCPUs (AMD EPYC, Intel Xeon).", "r²SCAN saddle search and single point, in our DFT code, 4 runs (149 atoms): 164 to 398 s each on 8 vCPUs (AMD EPYC, Intel Xeon).", "single points in HSE06, DD-PBE0, HISS, with the search for lower states, in our DFT code, 6 runs (149 atoms): 514 to 859 s each on 16 vCPUs (AMD EPYC, Intel Xeon).", "HSE06 saddle search and single point, in our DFT code, 3 runs (149 atoms): 499 to 1,117 s each on 16 vCPUs (AMD EPYC, Intel Xeon).", "r²SCAN relaxation and single point, in our DFT code, 3 runs (149 atoms): 138 to 222 s each on 8 vCPUs (AMD EPYC, Intel Xeon).", "HSE06 relaxation and single point, in our DFT code, 3 runs (149 atoms): 311 to 832 s each on 16 vCPUs (AMD EPYC, Intel Xeon).", "the whole cell's rough r²SCAN force constants, by finite differences, in our DFT code, 4 runs (149 atoms): 139 to 160 s each on one H100."]}